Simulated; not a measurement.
{"reaction": "InCl3 + SiH(CH3)3 → InHCl2 + SiCl(CH3)3", "what": "Exchange of ligands in the gas: Cl on In changes places with H on the Si of SiH(CH3)3.", "about": "One reaction of two uncharged molecules in the gas. The first is a precursor for atomic layer or chemical vapour deposition, a fragment of one or the product of its earlier exchanges, and the other a co-reactant, etchant, by-product or radical that it may meet. Such reactions run where doses overlap, and are only analogues of those on a surface. The reaction was listed by rule, so the same pair may react faster in another way, and its molecules may never have been made. Each is taken as a monomer, though some, such as BH3 and many of Al's, dimerise. Formulas show which atoms are joined, and no multiple bonds.", "method": {"program": "PySCF 2.15.1, in Gaussian basis sets with density fitting. Elements beyond Kr have scalar-relativistic core potentials, and lighter ones no relativity.", "search": "The learned potential OrbMol-v2 searched each molecule's shapes, conformers and spins. It sought the path from random guesses with the bonds half made, and by drawing the free molecules together, and followed each saddle down on both sides. Isomers of one complex are taken to interconvert freely.", "structures": "The lowest few forms of each molecule and the lowest path's saddles were relaxed in ωB97X-D3(BJ), in def2-TZVP with def2-SVP on C and H. So were that path's intermediates, and the reactants' complex and the deepest one where the potential binds them by over 34 kJ/mol, in one whole spin. That functional also gave the harmonic vibrations (by finite differences), the dipoles, the Mayer bond orders and the Hirshfeld charges, whose free atoms are spherical, spin-restricted Hartree–Fock ones.", "energies": "Single points on those structures in def2-TZVPD, with no counterpoise correction. ωB97M-V is the main method, and each molecule has the spin that is lowest in it. Open shells are unrestricted, and so is a singlet saddle, pair's complex or molecule with a partly filled d shell, where ωB97X-D3(BJ) finds that lower. Those states were tested for stability only in that functional, from which the others start. The d⁰ molecules of Cr, Ru and Os were tested too, unless a doubt says otherwise, but are taken as open shells only where all four functionals prefer that by 8 kJ/mol or more, since exact exchange favours it. Other singlet molecules are restricted and untested. r²SCAN has no exact exchange, and usually puts barriers too low. Spin–orbit coupling is left out, but for the levels of free O, OH and halogen atoms, which are from separate first-order PBE0 runs in our DFT code.", "CCSD(T)": "On restricted Hartree–Fock orbitals with a frozen core, in def2-TZVPP, plus MP2's change on going to def2-QZVPP. It isn't extrapolated to a complete basis. Transition metals' outer s and p shells, and the d shells of Ga to Br and In to I, are correlated in these valence bases with no counterpoise correction, which overbinds their saddles and complexes (by up to 26 kJ/mol, or 39%, in a few tests in MP2).", "thermal_terms": "Ideal gases at 1 bar, of rigid rotors with unscaled harmonic vibrations, each in one conformer. The entropy of modes under about 100 cm⁻¹ is damped by Grimme's formula. All the methods share these terms.", "rates": "Transition-state theory from the free reactants over each saddle, with Eckart's tunnelling. That is in series with their meeting, as hard spheres 5 Å across, and with the products' parting, by detailed balance with such a meeting (or for a single product, with its falling apart at kT/h). They're forward rates, in the limit of high pressure, with any complex in a steady state. An error of 10 kJ/mol changes one eightfold at 300 °C. The shared entropies' error can be tenfold too, and isn't in the spread."}, "known_errors": ["Against measurements on small molecules, ωB97M-V missed three of our five marks. Its reaction enthalpies are off by 7 kJ/mol on average (8%) in 27 cases with no transition metal, which passed, and by 20 (24%) in 14 with one, which missed. Its 16 rates of abstraction are off threefold on average, which passed. Its 12 other rates are off twentyfold, and their changes between like cases by 106%, which missed. The worst are its only two of transition metals: Ti(NMe2)4 with NH3 is ten million times too slow, for no known reason, and Fe(CO)4 with H2, which changes spin, 20,000 times too fast. Its 20 activation energies are off by 7 kJ/mol (42%), which missed. In that order CCSD(T), which lacks that Ti case, is off by 6%, 16%, elevenfold, eightfold and 21%. Four more cases have no calculated rate. Nearly all the rates are of silanes and germanes, and none is of Mo, W, Ru, Rh or Ir, nor of an exchange between centres, a silylation, an addition to an oxo or a transfer of O.", "In 47 random cases with a rate, most of them small, a separate search from other random starts gave one over ten times higher in 1 (2%), by 300,000 times, and over ten times lower in 2.", "DFT refines only the potential's lowest saddle for a stage, unless that fails. "], "molecules": {"InCl3": {"spin": "singlet", "reacting_bonds": ["In–Cl 2.28 Å, order 1.06"], "charges_e": ["In +0.67"], "dipole_D": 0.01, "symmetry_number": 6}, "SiH(CH3)3": {"spin": "singlet", "reacting_bonds": ["Si–H 1.49 Å, order 0.94"], "charges_e": ["Si +0.36"], "dipole_D": 0.64, "symmetry_number": 3}, "InHCl2": {"spin": "singlet", "reacting_bonds": ["In–H 1.69 Å, order 0.95"], "charges_e": ["In +0.62"], "dipole_D": 2.61, "symmetry_number": 2}, "SiCl(CH3)3": {"spin": "singlet", "reacting_bonds": ["Si–Cl 2.08 Å, order 1.09"], "charges_e": ["Si +0.39"], "dipole_D": 2.32, "symmetry_number": 3}}, "reaction_enthalpy_at_298_K_kJ_mol": {"ωB97M-V": -29.9, "PW6B95-D3(BJ)": -24.7, "PBE0-D3(BJ)": -27.6, "r²SCAN-D4": -27.9, "CCSD(T)": -21.1, "range": "8.8 kJ/mol, 34% of their mean size", "signs": "agree"}, "of_which_zero_point_kJ_mol": -3.7, "reaction_entropy_at_298_K_J_mol_K": 6.9, "ωB97M-V_reaction_free_energy_at_1_bar_kJ_mol": {"100 °C": -32.8, "200 °C": -34.2, "300 °C": -35.7, "400 °C": -37.3}, "paths": [{"whole_spin": "singlet", "tries": 128, "path": "The lowest found. A lower one may exist.", "stages": [{"saddle_between": "the reactants' complex and the products' complex, by descents on the potential, whose saddle is like this one", "imaginary_mode_cm-1": "218i", "enthalpy_over_the_free_reactants_at_298_K_kJ_mol": {"ωB97M-V": 45.2, "PW6B95-D3(BJ)": 45.1, "PBE0-D3(BJ)": 39.8, "r²SCAN-D4": 39.7, "CCSD(T)": 48.3, "range": "8.6 kJ/mol, 20% of their mean size", "signs": "agree"}, "of_which_zero_point_kJ_mol": 1.2, "entropy_at_298_K_J_mol_K": -163.7, "parting": ["In–Cl 2.43 Å, order 0.59", "Si–H 1.82 Å, order 0.39"], "forming": ["In–H 1.79 Å, order 0.52", "Si–Cl 2.57 Å, order 0.47"], "other_bonds_between_the_two": ["In–Si 3.15 Å, order 0.16"], "charge_on_the_first_reactants_atoms_e": -0.17, "structure_Å": "In 0.00 0.00 0.00; Cl 0.84 2.15 -0.09; Cl 1.39 -1.53 -1.28; Cl -0.67 -0.87 2.03; C -2.30 -1.41 -3.09; H -2.55 -2.26 -2.43; H -2.53 -1.71 -4.12; H -2.93 -0.56 -2.80; Si -0.48 -1.00 -2.95; H -1.10 -0.36 -1.36; C 0.36 -2.35 -3.94; H -0.11 -2.37 -4.94; H 0.23 -3.34 -3.48; H 1.44 -2.16 -4.07; C 0.03 0.68 -3.53; H 1.06 0.92 -3.21; H -0.64 1.47 -3.15; H 0.01 0.69 -4.63"}], "lowest_complexes_found": [{"what": "the products' complex", "enthalpy_over_the_free_reactants_at_298_K_kJ_mol": {"ωB97M-V": -77.8, "PW6B95-D3(BJ)": -70.2, "PBE0-D3(BJ)": -75.0, "r²SCAN-D4": -75.0, "range": "7.6 kJ/mol, 10% of their mean size", "signs": "agree"}, "entropy_at_298_K_J_mol_K": -146.7, "parting": ["In–Cl 2.67 Å, order 0.32", "Si–H 4.26 Å, order 0.00"], "forming": ["In–H 1.70 Å, order 0.94", "Si–Cl 2.14 Å, order 0.87"], "charge_on_the_first_reactants_atoms_e": -0.16}, {"what": "the reactants' complex", "enthalpy_over_the_free_reactants_at_298_K_kJ_mol": {"ωB97M-V": -51.7, "PW6B95-D3(BJ)": -51.4, "PBE0-D3(BJ)": -55.7, "r²SCAN-D4": -55.1, "range": "4.3 kJ/mol, 8% of their mean size", "signs": "agree"}, "entropy_at_298_K_J_mol_K": -140.3, "parting": ["In–Cl 2.32 Å, order 0.95", "Si–H 1.54 Å, order 0.67"], "forming": ["In–H 1.98 Å, order 0.25", "Si–Cl 3.83 Å, order 0.02"], "other_bonds_between_the_two": ["In–Si 3.25 Å, order 0.13"], "charge_on_the_first_reactants_atoms_e": -0.2}]}], "rates": {"°C": [100, 200, 300, 400], "log10_rate_constant_cm3_per_molecule_and_s": {"ωB97M-V": [-21.4, -19.9, -19.0, -18.3], "PW6B95-D3(BJ)": [-21.4, -19.9, -19.0, -18.3], "PBE0-D3(BJ)": [-20.6, -19.3, -18.5, -17.9], "r²SCAN-D4": [-20.6, -19.3, -18.5, -17.9], "CCSD(T)": [-21.8, -20.3, -19.3, -18.5], "range": [1.2, 1.0, 0.8, 0.6]}, "ωB97M-V_log10_chance_per_collision": [-11.9, -10.5, -9.5, -8.9], "ωB97M-V_limited_at_300_°C_by": "a saddle", "ωB97M-V_tunnelling_factor_at_the_highest_saddle": [1.0, 1.0, 1.0, 1.0]}, "run_times": ["search over shapes, conformers and spins, with the learned potential OrbMol-v2, 4 runs (4 to 14 atoms): 13 to 29 s each on 4 vCPUs (AMD EPYC, Intel Xeon).", "ωB97X-D3(BJ) relaxations and vibrations, and single points in four functionals, in PySCF, 2 runs (4 to 14 atoms): 74 to 279 s each on 8 vCPUs (AMD EPYC, Intel Xeon).", "ωB97X-D3(BJ) relaxations and vibrations, and single points in four functionals, in PySCF, 2 runs (4 to 14 atoms): 68 to 213 s each on 4 vCPUs (AMD EPYC).", "search for a reaction's path, with the learned potential OrbMol-v2, 2 runs (18 atoms): 430 to 474 s each on 16 vCPUs (AMD EPYC).", "ωB97X-D3(BJ) saddle search and vibrations, and single points in four functionals, in PySCF (18 atoms): 1,620 s on 8 vCPUs (AMD EPYC).", "ωB97X-D3(BJ) relaxation of a complex, its vibrations, and single points in four functionals, in PySCF, 2 runs (18 atoms): 1,751 to 1,799 s each on 8 vCPUs (AMD EPYC).", "CCSD(T) in a triple-zeta basis, and MP2 in that and a quadruple-zeta one, in PySCF (18 atoms): 5,354 s on 32 vCPUs (AMD EPYC).", "CCSD(T) in a triple-zeta basis, and MP2 in that and a quadruple-zeta one, in PySCF, 2 runs (4 to 14 atoms): 120 to 525 s each on 8 vCPUs (AMD EPYC, Intel Xeon).", "CCSD(T) in a triple-zeta basis, and MP2 in that and a quadruple-zeta one, in PySCF (4 atoms): 58 s on 4 vCPUs (AMD EPYC).", "CCSD(T) in a triple-zeta basis, and MP2 in that and a quadruple-zeta one, in PySCF (14 atoms): 504 s on 16 vCPUs (AMD EPYC)."]}